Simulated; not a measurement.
{"series": "Adsorption of the compounds MH4 on fluorinated monoclinic ZrO₂(-111), with 18.0 F per nm²", "what_changes": "the central atom M", "about": "These values are gathered from the members' own records, and the series may have further members that aren't given here. A pair of members is compared in the methods that have both. The methods disagree on it if two put it in opposite orders, each by more than any stated margin, and it's otherwise too close to tell if one is within that margin. Signs are counted likewise. A percentage is null where the mean size is within the margin. Agreement between methods doesn't show that they're right.", "quantities": [{"quantity": "adsorption energy, in eV", "methods_and_checks": ["Plane-wave PAW DFT, with one adsorbate in a periodic slab's cell. A learned potential proposed the poses, r²SCAN+rVV10 relaxed the best, and the other functionals took its lowest structure, which they relaxed again on metals and left as it was elsewhere, so another form may be lower in them. Each value is for the lowest structure found in which the adsorbate stays whole, counted from the clean slab and the free adsorbate, and is negative for binding. A member that reacted in every start, or in effect in its lowest structure, is missing. Reactions weren't searched for and no barrier was calculated, so a member with no remark on a lower product may be only metastable too. Members can also differ in their cell, as each one's coverage shows, and unlike surfaces in their slab's thickness and in how fully they're ended."], "members": [{"member": "CH4", "note": "0.8 per nm²; no bond to the surface; counted from a metastable form of the clean slab; its class is unchecked against measurements", "r²SCAN+rVV10": -0.19, "rev-vdW-DF2": -0.14, "RPBE-D3": -0.17, "HSE06-D3": -0.2, "ωB97M-V": -0.2}, {"member": "SiH4", "note": "0.8 per nm²; H partly bonded to the surface's Zr at 2.45 Å; counted from a metastable form of the clean slab; its class is unchecked against measurements", "r²SCAN+rVV10": -0.31, "rev-vdW-DF2": -0.23, "RPBE-D3": -0.18, "HSE06-D3": -0.38, "ωB97M-V": -0.34}, {"member": "GeH4", "note": "0.8 per nm²; H partly bonded to the surface's Zr at 2.44 Å; counted from a metastable form of the clean slab; its class is unchecked against measurements", "r²SCAN+rVV10": -0.31, "rev-vdW-DF2": -0.23, "RPBE-D3": -0.2, "HSE06-D3": -0.39, "ωB97M-V": -0.34}], "agreement": {"margin": 0.05, "all methods": {"on_each_member's_sign": {"agree": 3, "disagree": 0}, "on_each_pair's_order": {"agree": 0, "disagree": 0, "too_close_to_tell": 3}}, "rev-vdW-DF2 against r²SCAN+rVV10": {"on_each_member's_sign": {"agree": 3, "disagree": 0}, "on_each_pair's_order": {"agree": 2, "disagree": 0, "too_close_to_tell": 1}, "mean_difference": 0.07, "mean_absolute_difference_as_percent_of_the_mean_size": 25.9, "mean_absolute_difference_in_changes_between_members_as_percent_of_their_mean_size": 25.0}, "RPBE-D3 against r²SCAN+rVV10": {"on_each_member's_sign": {"agree": 3, "disagree": 0}, "on_each_pair's_order": {"agree": 0, "disagree": 0, "too_close_to_tell": 3}, "mean_difference": 0.0867, "mean_absolute_difference_as_percent_of_the_mean_size": 32.1, "mean_absolute_difference_in_changes_between_members_as_percent_of_their_mean_size": 91.7}, "HSE06-D3 against r²SCAN+rVV10": {"on_each_member's_sign": {"agree": 3, "disagree": 0}, "on_each_pair's_order": {"agree": 2, "disagree": 0, "too_close_to_tell": 1}, "mean_difference": -0.0533, "mean_absolute_difference_as_percent_of_the_mean_size": 19.8, "mean_absolute_difference_in_changes_between_members_as_percent_of_their_mean_size": 58.3}, "ωB97M-V against r²SCAN+rVV10": {"on_each_member's_sign": {"agree": 3, "disagree": 0}, "on_each_pair's_order": {"agree": 2, "disagree": 0, "too_close_to_tell": 1}, "mean_difference": -0.0233, "mean_absolute_difference_as_percent_of_the_mean_size": 8.6, "mean_absolute_difference_in_changes_between_members_as_percent_of_their_mean_size": 16.7}}}]}